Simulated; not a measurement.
{"material": "P6₃mc ZnO(0001)A on Cccm SrGa₂Te₄(010)", "family": "junctions of semiconductors and insulators", "design": {"substrate": "SrGa2Te4", "film": "ZnO", "fit": 1}, "method": "One abrupt interface between two stoichiometric slabs in vacuum, at 0 K, with the film strained to the substrate. Indices are on the axes of each space group's standard setting. Each crystal was relaxed beforehand in r²SCAN+rVV10 in VASP. The learned potential PET-MAD ranked its faces and endings, and with D3 chose the arrangement, and but for magnetic metals and some other magnets set the film's thinning and inner displacements and each slab's far face, which DFT holds as they are. r²SCAN+rVV10 in our DFT code (PAW, 480 eV, dipole correction) relaxed up to 6 Å on each side of the interface, and the same atoms of each slab alone, for up to three pairs of endings. The values are those of the pair with the highest work of separation less the cost of its two cuts, which is the potential's less what the bare slabs gain in DFT. Band edges are those of the unstrained bulk crystals in HSE06, plus any spin–orbit shift from r²SCAN in VASP, lined up by the atoms' potentials in each slab's middle, and followed to the interface along any field there.", "check_against_measurements": {"summary": "The valence offsets were compared with published measurements on 103 pairs, whatever face was measured, and the conduction offsets on 40, many of them derived from measured gaps. They were 0.91 and 0.93 eV off (root mean square). Half of the valence offsets were within 0.38 eV, but 19 missed by over 1 eV, and the worst by 3.9 eV. Sorted afterwards, those with a face that is said to be made neutral by a partly filled plane, or with a warning of a field, did no better than predicting no change, and those with a gap of over 6 eV were about 1.2 eV off. The work and the dipole are unchecked. About a fifth of the library was added after this comparison: most of its magnets, ordered alloys and semimetals, every crystal of over 24 atoms, and those with Pr, Nd or a noble gas.", "properties": {"valence offset": {"bar": "missed, with a mean error in a change of 0.92 eV, against a bar of 0.35 and 1.76 for predicting no change", "least_change_taken_as_resolved": "0.95 eV"}, "conduction offset": {"bar": "missed, with a mean error in a change of 0.70 eV, against a bar of 0.35 and 1.42 for predicting no change", "least_change_taken_as_resolved": "0.95 eV"}}}, "known_limit": "Our DFT code often warns that a k-mesh, which is shifted off Γ, lacks the crystal's symmetry. For 107 bulk crystals with that warning, the HSE06 gaps were within 0.1 eV of VASP's. Its effect on the slabs is untested.", "warnings": ["Nothing tests how far the two crystals would react in time, or whether this interface could be grown. Other faces, endings or oxygen contents can give very different values."], "caution": "Some of these results are doubtful; see the notes after them.", "substrate": {"formula": "SrGa2Te4", "space_group": "Cccm", "lattice_lengths_A": [6.724, 11.68, 11.715], "face": "(010)", "cells_in_the_ending": 1, "outer_planes_before_relaxing": "Sr, Te₂ at 0.9 Å, Ga₄Te₄ at 2.9 Å (the cut goes through a plane of Sr₂, and leaves it partly filled, with Sr)", "on_the_relaxed_bare_face": "each element's outermost atom lies at a depth of 0.0 Å for Sr, 0.2 Å for Te and 2.1 Å for Ga", "hse06_gap_eV": 0.85, "r2scan_rvv10_gap_without_spin_orbit_coupling_eV": 0.66, "spin_orbit_coupling_included": true, "bare_ionisation_energy_eV": 4.14, "bare_electron_affinity_eV": 3.3}, "film": {"formula": "ZnO", "space_group": "P6_3mc", "lattice_lengths_A": [3.232, 3.232, 5.202], "face": "(0001)A", "cells_in_the_ending": 4, "outer_planes_before_relaxing": "Zn₃, O₄ at 0.6 Å, Zn₄ at 2.6 Å", "on_the_relaxed_bare_face": "each element's outermost atom lies at a depth of 0.0 Å for Zn and 0.1 Å for O", "note": "The lattice lengths are the unstrained crystal's, and the bare levels the strained film's.", "hse06_gap_eV": 2.52, "r2scan_rvv10_gap_without_spin_orbit_coupling_eV": 1.19, "spin_orbit_coupling_included": true, "bare_ionisation_energy_eV": 6.69, "bare_electron_affinity_eV": 4.17}, "fit": "8 cells of ZnO(0001)A on 1 of SrGa₂Te₄(010), with [11-20] along [100], in 78.8 Å² and 200 atoms; the film is strained by +4.6% and +4.0% in the plane and −4.9% along its normal", "values": {"valence_offset_eV": -1.33, "conduction_offset_eV": 0.35, "work_of_separation_J_per_m2": 1.05, "shortest_distance_across_A": 2.37, "interface_dipole_eV": 1.22, "alignment": "straddling (type I), with the lower conduction edge in SrGa₂Te₄ and the higher valence edge in SrGa₂Te₄"}, "standard_errors": {"work_of_separation_J_per_m2": 0.19, "valence_offset_eV": 0.09, "conduction_offset_eV": 0.09, "interface_dipole_eV": 0.22, "shortest_distance_across_A": 0.23}, "definitions": {"valence_offset_eV": "The film's valence edge less the substrate's.", "conduction_offset_eV": "The film's conduction edge less the substrate's.", "work_of_separation_J_per_m2": "The energy to part the interface into two relaxed slabs, with the film still strained.", "shortest_distance_across_A": "The shortest distance between an atom of the substrate and one of the film.", "interface_dipole_eV": "How far joining raises the film's levels against the substrate's, from where a common vacuum level puts them.", "standard_errors": "Rough allowances for tied endings, a field in a slab, charge in r²SCAN's bands or a semimetal's gap on the k-mesh. They aren't statistical, and leave out the method's own error."}, "search": ["the learned potential PET-MAD, with D3's dispersion, relaxed 32 placings of 2 pairs of endings, and has a work of separation of 1.15 J/m² for this one", "SrGa₂Te₄ ends, before relaxing and in one cell of its face, in Sr, Te₂ at 0.9 Å, Ga₄Te₄ at 2.9 Å (the cut goes through a plane of Sr₂, and leaves it partly filled, with Sr)", "ZnO(0001)A is made neutral by a partly filled outer plane, and ends, before relaxing and in 4 cells of its face, in Zn₃, O₄ at 0.6 Å, Zn₄ at 2.6 Å"], "other_endings": ["in the same DFT with ZnO ending in O, Zn₄ at 2.0 Å, O₄ at 2.6 Å, which ranks 0.00 J/m² behind: valence offset −1.24 eV, conduction offset +0.44 eV, dipole +1.63 eV and work of separation 0.68 J/m², with a bare ionisation energy of 7.02 eV for ZnO and O–Te nearest across (its joined cell's furthest atom, of O, moved 2.18 Å; less sure, for next to no gap in the joined cell, states deep in a bare slab's gap, a rearranged joined cell and a rearranged bare slab)", "another pair of endings ties with the first, in this ranking or in the potential's alone, so its values could have come first"], "bonding": "shortest distance across 2.37 Å (O–Sr, the film's atom first); contacts within 1.17 times their covalent radii and 0.7 Å of both atoms' shortest: O–Sr 3.8 per nm² at 2.37–2.41 Å, Zn–Te 2.5 per nm² at 2.71–2.72 Å", "structure": {"cell_A": [[6.724, 0.0, 0.0], [0.0, 11.715, 0.0], [0.0, 0.0, 60.48]], "symbols": "Sr Te Te Ga Ga Te Te Te Te Ga Ga Te Te Sr Sr Te Te Ga Ga Te Te Te Te Ga Ga Te Te Sr Sr Te Te Ga Ga Te Te Te Te Ga Ga Te Te Sr Sr Te Te Ga Ga Te Te Te Te Ga Ga Te Te Sr Zn O O O O Zn Zn Zn Zn O O O O Zn Zn Zn Zn O O O O Zn Zn Zn Zn O O O O Zn Zn Zn Zn O O O O Zn Zn Zn Zn O O O O Zn Zn Zn Zn O O O O Zn Zn Zn Zn O O O O Zn Zn Zn Zn O O O O Zn Zn Zn Zn O O O O Zn Zn Zn Zn O O O O Zn Zn Zn Zn O O O O Zn Zn Zn Zn O O O O Zn Zn Zn Zn O O O O Zn Zn Zn Zn O O O O Zn Zn Zn Zn O O O O Zn Zn Zn Zn O O O O Zn Zn Zn Zn O O O O Zn Zn Zn", "substrate_atoms": 56, "positions_from_the_learned_potential_A": [[0.0, 8.78, 7.29], [5.24, 11.71, 7.43], [1.48, 5.85, 7.43], [3.49, 0.09, 9.4], [3.24, 5.76, 9.4], [1.81, 9.76, 9.63], [1.79, 2.08, 9.42], [4.92, 7.8, 9.63], [4.94, 3.77, 9.41], [0.09, 0.12, 9.59], [6.63, 5.73, 9.59], [5.05, 0.01, 11.53], [1.67, 5.84, 11.53], [3.36, 8.79, 12.42], [3.36, 2.93, 12.42], [1.76, 0.0, 13.31], [4.97, 5.86, 13.31], [6.72, 0.0, 15.25], [0.01, 5.86, 15.25], [5.04, 9.67, 15.34], [5.04, 2.04, 15.34], [1.68, 7.9, 15.34], [1.68, 3.82, 15.34], [3.37, 0.0, 15.42], [3.35, 5.86, 15.42], [1.61, 0.0, 17.36], [5.12, 5.86, 17.36], [0.0, 8.79, 18.26], [0.0, 2.93, 18.26], [5.12, 0.0, 19.15], [1.61, 5.86, 19.15], [3.35, 0.0, 21.09], [3.37, 5.86, 21.09], [1.68, 9.67, 21.18], [1.68, 2.04, 21.18], [5.04, 7.9, 21.18], [5.04, 3.82, 21.18], [0.01, 0.0, 21.26], [6.72, 5.86, 21.26], [4.97, 0.0, 23.2], [1.76, 5.86, 23.2], [3.36, 8.79, 24.1], [3.36, 2.93, 24.1], [1.73, 0.01, 24.84], [5.0, 5.83, 24.88], [6.68, 11.67, 26.77], [0.08, 5.86, 26.81], [5.04, 9.67, 26.98], [5.06, 2.04, 26.95], [1.68, 7.93, 26.93], [1.72, 3.84, 27.05], [3.42, 11.7, 26.89], [3.34, 5.91, 26.98], [1.63, 0.11, 28.78], [5.15, 6.07, 28.84], [6.3, 2.35, 30.26], [4.6, 9.03, 53.19], [6.31, 0.28, 51.26], [4.61, 9.08, 51.38], [2.92, 0.28, 51.26], [1.25, 9.09, 51.26], [2.82, 8.03, 50.92], [4.61, 11.15, 50.93], [6.4, 8.03, 50.92], [1.25, 11.02, 50.97], [2.94, 8.1, 48.91], [4.61, 11.01, 48.91], [6.29, 8.1, 48.91], [1.25, 11.02, 48.89], [6.31, 0.28, 48.52], [4.61, 9.07, 48.49], [2.92, 0.28, 48.52], [1.25, 9.09, 48.51], [6.3, 0.29, 46.49], [4.61, 9.08, 46.49], [2.93, 0.29, 46.49], [1.25, 9.08, 46.49], [2.93, 8.09, 46.02], [4.62, 11.02, 46.02], [6.3, 8.09, 46.02], [1.25, 11.02, 46.02], [2.93, 8.09, 44.02], [4.62, 11.02, 44.02], [6.3, 8.09, 44.02], [1.25, 11.02, 44.02], [6.3, 0.29, 43.55], [4.62, 9.07, 43.55], [2.93, 0.29, 43.55], [1.25, 9.07, 43.55], [6.3, 0.29, 41.55], [4.61, 9.08, 41.55], [2.93, 0.29, 41.55], [1.25, 9.08, 41.55], [2.93, 8.09, 41.07], [4.62, 11.02, 41.07], [6.3, 8.09, 41.07], [1.25, 11.02, 41.07], [2.93, 8.09, 39.07], [4.62, 11.02, 39.07], [6.3, 8.09, 39.07], [1.25, 11.02, 39.07], [6.3, 0.29, 38.6], [4.62, 9.07, 38.6], [2.93, 0.29, 38.6], [1.25, 9.07, 38.6], [6.3, 0.29, 36.6], [4.61, 9.08, 36.6], [2.93, 0.29, 36.6], [1.25, 9.08, 36.6], [2.93, 8.09, 36.13], [4.62, 11.02, 36.13], [6.3, 8.09, 36.13], [1.25, 11.02, 36.13], [2.92, 8.1, 34.17], [4.63, 11.03, 34.12], [6.29, 8.09, 34.15], [1.24, 11.03, 34.12], [6.31, 0.31, 33.59], [4.58, 9.02, 33.59], [2.93, 0.25, 33.75], [1.28, 9.04, 33.56], [6.27, 0.29, 31.57], [4.7, 9.12, 31.66], [2.96, 0.29, 31.71], [1.09, 9.12, 31.66], [4.63, 10.97, 31.47], [6.26, 8.09, 31.34], [1.23, 10.94, 31.26], [1.24, 3.18, 53.19], [2.95, 6.14, 51.26], [1.25, 3.22, 51.38], [6.28, 6.14, 51.26], [4.61, 3.24, 51.26], [6.19, 2.18, 50.92], [1.25, 5.29, 50.93], [3.04, 2.18, 50.92], [4.61, 5.17, 50.97], [6.3, 2.24, 48.91], [1.25, 5.15, 48.91], [2.92, 2.24, 48.91], [4.61, 5.16, 48.89], [2.94, 6.14, 48.52], [1.25, 3.22, 48.49], [6.28, 6.14, 48.52], [4.61, 3.23, 48.51], [2.93, 6.15, 46.49], [1.25, 3.22, 46.49], [6.3, 6.15, 46.49], [4.61, 3.22, 46.49], [6.3, 2.24, 46.02], [1.25, 5.16, 46.02], [2.93, 2.24, 46.02], [4.62, 5.16, 46.02], [6.3, 2.23, 44.02], [1.25, 5.16, 44.02], [2.93, 2.23, 44.02], [4.62, 5.16, 44.02], [2.93, 6.15, 43.55], [1.25, 3.22, 43.55], [6.3, 6.15, 43.55], [4.62, 3.22, 43.55], [2.93, 6.15, 41.55], [1.25, 3.22, 41.55], [6.3, 6.15, 41.55], [4.61, 3.22, 41.55], [6.3, 2.24, 41.07], [1.25, 5.16, 41.07], [2.93, 2.24, 41.07], [4.62, 5.16, 41.07], [6.3, 2.23, 39.07], [1.25, 5.16, 39.07], [2.93, 2.23, 39.07], [4.62, 5.16, 39.07], [2.93, 6.15, 38.6], [1.25, 3.22, 38.6], [6.3, 6.15, 38.6], [4.62, 3.22, 38.6], [2.93, 6.15, 36.6], [1.25, 3.22, 36.6], [6.3, 6.15, 36.6], [4.61, 3.22, 36.6], [6.3, 2.24, 36.13], [1.25, 5.16, 36.13], [2.93, 2.24, 36.13], [4.62, 5.16, 36.13], [6.29, 2.23, 34.13], [1.26, 5.16, 34.13], [2.93, 2.24, 34.08], [4.63, 5.15, 34.14], [2.97, 6.22, 33.63], [1.21, 3.22, 33.66], [6.3, 6.16, 33.76], [4.66, 3.23, 33.63], [2.97, 6.01, 31.71], [1.3, 3.28, 31.62], [6.34, 6.13, 31.74], [4.54, 3.24, 31.61], [1.31, 5.24, 31.51], [2.91, 2.23, 31.57], [4.6, 5.18, 31.29]], "relaxed_positions_A": [[0.0, 8.78, 7.29], [5.24, 11.71, 7.43], [1.48, 5.85, 7.43], [3.49, 0.09, 9.4], [3.24, 5.76, 9.4], [1.81, 9.76, 9.63], [1.79, 2.08, 9.42], [4.92, 7.8, 9.63], [4.94, 3.77, 9.41], [0.09, 0.12, 9.59], [6.63, 5.73, 9.59], [5.05, 0.01, 11.53], [1.67, 5.84, 11.53], [3.36, 8.79, 12.42], [3.36, 2.93, 12.42], [1.76, 0.0, 13.31], [4.97, 5.86, 13.31], [6.72, 0.0, 15.25], [0.01, 5.86, 15.25], [5.04, 9.67, 15.34], [5.04, 2.04, 15.34], [1.68, 7.9, 15.34], [1.68, 3.82, 15.34], [3.37, 0.0, 15.42], [3.35, 5.86, 15.42], [1.61, 0.0, 17.36], [5.12, 5.86, 17.36], [0.0, 8.79, 18.26], [0.0, 2.93, 18.26], [5.12, 0.0, 19.15], [1.61, 5.86, 19.15], [3.35, 0.0, 21.09], [3.37, 5.86, 21.09], [1.68, 9.67, 21.18], [1.68, 2.04, 21.18], [5.04, 7.9, 21.18], [5.04, 3.82, 21.18], [0.01, 0.0, 21.26], [6.72, 5.86, 21.26], [4.97, 0.0, 23.2], [1.76, 5.86, 23.2], [3.36, 8.79, 24.1], [3.36, 2.93, 24.1], [1.72, 0.02, 24.84], [5.0, 5.83, 24.9], [6.67, 11.68, 26.77], [0.07, 5.87, 26.83], [5.02, 9.68, 27.01], [5.05, 2.05, 26.98], [1.67, 7.94, 26.94], [1.72, 3.85, 27.11], [3.4, 11.71, 26.9], [3.34, 5.92, 27.0], [1.62, 0.06, 28.78], [5.13, 6.16, 28.85], [6.3, 2.3, 30.33], [4.61, 9.03, 53.2], [6.31, 0.28, 51.28], [4.62, 9.08, 51.39], [2.92, 0.28, 51.28], [1.25, 9.09, 51.28], [2.83, 8.03, 50.94], [4.62, 11.14, 50.94], [6.4, 8.03, 50.94], [1.25, 11.02, 50.99], [2.95, 8.1, 48.92], [4.62, 11.0, 48.93], [6.29, 8.1, 48.92], [1.26, 11.02, 48.9], [6.31, 0.28, 48.53], [4.62, 9.07, 48.5], [2.92, 0.28, 48.53], [1.25, 9.08, 48.53], [6.3, 0.29, 46.51], [4.62, 9.07, 46.51], [2.94, 0.29, 46.51], [1.26, 9.07, 46.51], [2.94, 8.09, 46.03], [4.62, 11.02, 46.03], [6.3, 8.09, 46.03], [1.26, 11.02, 46.03], [2.94, 8.09, 44.03], [4.62, 11.02, 44.03], [6.3, 8.09, 44.03], [1.26, 11.02, 44.03], [6.3, 0.28, 43.56], [4.62, 9.07, 43.56], [2.94, 0.28, 43.56], [1.26, 9.07, 43.56], [6.3, 0.29, 41.56], [4.62, 9.07, 41.56], [2.94, 0.29, 41.56], [1.26, 9.07, 41.56], [2.94, 8.09, 41.09], [4.62, 11.02, 41.09], [6.3, 8.09, 41.09], [1.26, 11.02, 41.09], [2.94, 8.09, 39.09], [4.62, 11.02, 39.09], [6.3, 8.09, 39.09], [1.26, 11.02, 39.09], [6.3, 0.28, 38.61], [4.62, 9.07, 38.61], [2.94, 0.28, 38.61], [1.26, 9.07, 38.61], [6.3, 0.29, 36.62], [4.62, 9.07, 36.62], [2.94, 0.29, 36.62], [1.26, 9.07, 36.62], [2.94, 8.09, 36.14], [4.62, 11.02, 36.14], [6.3, 8.09, 36.14], [1.26, 11.02, 36.14], [2.93, 8.1, 34.18], [4.63, 11.02, 34.12], [6.29, 8.08, 34.16], [1.24, 11.02, 34.13], [6.31, 0.31, 33.63], [4.58, 9.01, 33.62], [2.93, 0.25, 33.78], [1.28, 9.03, 33.6], [6.28, 0.26, 31.61], [4.71, 9.11, 31.68], [2.95, 0.29, 31.73], [1.09, 9.12, 31.68], [4.62, 10.96, 31.54], [6.26, 8.07, 31.4], [1.24, 10.95, 31.33], [1.24, 3.17, 53.2], [2.95, 6.14, 51.28], [1.25, 3.22, 51.39], [6.28, 6.14, 51.28], [4.62, 3.23, 51.28], [6.19, 2.17, 50.94], [1.25, 5.29, 50.94], [3.04, 2.17, 50.94], [4.62, 5.16, 50.99], [6.31, 2.24, 48.92], [1.26, 5.15, 48.93], [2.93, 2.24, 48.92], [4.62, 5.16, 48.9], [2.95, 6.13, 48.53], [1.25, 3.21, 48.5], [6.29, 6.13, 48.53], [4.62, 3.23, 48.53], [2.94, 6.14, 46.51], [1.26, 3.22, 46.51], [6.3, 6.14, 46.51], [4.62, 3.22, 46.51], [6.3, 2.23, 46.03], [1.26, 5.16, 46.03], [2.94, 2.23, 46.03], [4.62, 5.16, 46.03], [6.3, 2.23, 44.03], [1.26, 5.16, 44.03], [2.94, 2.23, 44.03], [4.62, 5.16, 44.03], [2.94, 6.14, 43.56], [1.26, 3.21, 43.56], [6.3, 6.14, 43.56], [4.62, 3.21, 43.56], [2.94, 6.14, 41.56], [1.26, 3.22, 41.56], [6.3, 6.14, 41.56], [4.62, 3.22, 41.56], [6.3, 2.23, 41.09], [1.26, 5.16, 41.09], [2.94, 2.23, 41.09], [4.62, 5.16, 41.09], [6.3, 2.23, 39.09], [1.26, 5.16, 39.09], [2.94, 2.23, 39.09], [4.62, 5.16, 39.09], [2.94, 6.14, 38.61], [1.26, 3.21, 38.61], [6.3, 6.14, 38.61], [4.62, 3.21, 38.61], [2.94, 6.14, 36.62], [1.26, 3.22, 36.62], [6.3, 6.14, 36.62], [4.62, 3.22, 36.62], [6.3, 2.23, 36.14], [1.26, 5.16, 36.14], [2.94, 2.23, 36.14], [4.62, 5.16, 36.14], [6.29, 2.23, 34.15], [1.27, 5.16, 34.13], [2.93, 2.24, 34.09], [4.63, 5.15, 34.15], [2.98, 6.21, 33.65], [1.21, 3.22, 33.68], [6.3, 6.15, 33.78], [4.66, 3.23, 33.66], [2.97, 6.0, 31.73], [1.3, 3.26, 31.64], [6.33, 6.12, 31.75], [4.55, 3.24, 31.64], [1.31, 5.22, 31.56], [2.92, 2.23, 31.6], [4.6, 5.18, 31.33]], "largest_force_eV_per_A": 0.017}, "notes_on_the_results": {"warnings": ["SrGa₂Te₄'s bare levels, and so the dipole, are those of its partly filled plane, and may be far from a real surface's. So may the line-up, where the crystals hardly bond.", "The slab of ZnO carries a field, by which its levels are put 0.49 eV lower at the interface than in its middle. The values are less sure for that.", "Alone, the slab of ZnO has states deep in its gap, as a face that isn't fully reconstructed does. Its bare levels, the dipole and the work may therefore be far from a real surface's, and so may the line-up where the crystals hardly bond.", "The joined cell has next to no gap in r²SCAN, so the offsets depend on how the states there are filled."]}, "run_times": ["structure search with the learned potential PET-MAD and D3 (200 atoms): 635 s on 16 vCPUs (Intel Xeon).", "r²SCAN+rVV10 potentials and edges of a bulk crystal in our DFT code, 2 runs (4 to 14 atoms): 4 to 12 s each on 16 vCPUs (AMD EPYC, Intel Xeon).", "HSE06 band edges of a bulk crystal in our DFT code, 2 runs (4 to 14 atoms): 13 to 17 s each on 16 vCPUs (AMD EPYC, Intel Xeon).", "r²SCAN+rVV10 relaxation of a slab in our DFT code, 5 runs (56 to 200 atoms): 151 to 2,063 s each on 16 vCPUs (Intel Xeon).", "r²SCAN+rVV10 single point of a slab in our DFT code, 5 runs (56 to 200 atoms): 56 to 1,036 s each on 16 vCPUs (Intel Xeon)."]}